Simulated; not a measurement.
{"series": "Pairs of an interstitial O with a defect on a site of C in 4H-SiC, at the charge -1", "what_changes": "the partner", "about": "These values are gathered from the members' own records, and the series may have further members that aren't given here. A pair of members is compared in the methods that have both. The methods disagree on it if two put it in opposite orders, each by more than any stated margin, and it's otherwise too close to tell if one is within that margin. Signs are counted likewise. A percentage is null where the mean size is within the margin. Agreement between methods doesn't show that they're right.", "quantities": [{"quantity": "the relaxation volume with the Fermi level tied to the valence band's edge, in Å³", "methods_and_checks": ["Plane-wave PAW DFT, from supercells' stresses, with each method on its own lattice. Against measurements, and as a share of their mean size, HSE06 missed the volumes of 12 dopants in Si, Ge, GaAs and diamond by 20% on average, the pressure shifts of 16 levels in Si, Ge, GaAs and InP by 19%, and the traceless dipoles of 6 defects in Si and diamond by 26%, with every clear sign right. Most of those levels' shifts are largely the band's own. No other host was checked, and so no oxide or nitride."], "members": [{"member": "B on a site of C", "HSE06": 14.2, "DD-r²SCAN": 14.4, "r²SCAN": 14.6}, {"member": "N on a site of C", "HSE06": 7.1, "DD-r²SCAN": 7.2, "r²SCAN": 7.4}, {"member": "P on a site of C", "HSE06": 21.8, "DD-r²SCAN": 22.0, "r²SCAN": 22.3}], "agreement": {"margin": 0.7, "all methods": {"on_each_member's_sign": {"agree": 3, "disagree": 0}, "on_each_pair's_order": {"agree": 3, "disagree": 0}}, "DD-r²SCAN against HSE06": {"on_each_member's_sign": {"agree": 3, "disagree": 0}, "on_each_pair's_order": {"agree": 3, "disagree": 0}, "mean_difference": 0.167, "mean_absolute_difference_as_percent_of_the_mean_size": 1.2, "mean_absolute_difference_in_changes_between_members_as_percent_of_their_mean_size": 0.7}, "r²SCAN against HSE06": {"on_each_member's_sign": {"agree": 3, "disagree": 0}, "on_each_pair's_order": {"agree": 3, "disagree": 0}, "mean_difference": 0.4, "mean_absolute_difference_as_percent_of_the_mean_size": 2.8, "mean_absolute_difference_in_changes_between_members_as_percent_of_their_mean_size": 1.4}}}]}